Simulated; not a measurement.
{"formula": "Y7PtBr12", "space_group": "R-3", "property": "effective masses", "method": {"name": "r²SCAN+rVV10 without spin–orbit coupling or phonons, as the bare bands' conductivity masses, averaged over each edge's carriers at 300 K", "program": "The DFT code and BoltzTraP2 26.3.1", "known_error": "We have no test on magnets, whose masses depend strongly on the functional."}, "notes": ["A carrier's mass is the harmonic mean over directions.", "The distance to the next band is the least at one k-point, among the states within 0.1 eV of the edge.", "A density-of-states mass is that of one band with both spins which would hold as many carriers.", "The moments are held in their order, which a real crystal may have lost at 300 K. Another order, even of nearly the same energy, can halve or double a heavy mass.", "Coordinates of k are in the reciprocal axes of the conventional cell.", "The remaining notes are on the crystal's structure and ground state.", "r²SCAN+rVV10 can choose the wrong magnetic order, or give one to a crystal that really has none."], "caution": "Some of these results are doubtful; see the notes after them.", "values": {"electron_mass_mₑ": 1.3, "electron_masses_by_direction_mₑ": {"in the ab plane": 1.5, "along c": 0.95}, "electron_density_of_states_mass_mₑ": 2.3, "effective_density_of_conduction_states_at_300_K_per_cm3": 8.7e+19, "conduction_bottom_at": "zone-boundary point k = (0.5, 0.5, 0)", "distance_to_the_next_conduction_band_of_its_spin_eV": 0.08, "distance_to_the_conduction_bottom_of_the_other_spin_eV": 0.03, "hole_mass_mₑ": 1.8, "hole_masses_by_direction_mₑ": {"in the ab plane": 2.5, "along c": 1.2}, "hole_density_of_states_mass_mₑ": 1.1, "effective_density_of_valence_states_at_300_K_per_cm3": 2.9e+19, "valence_top_at": "zone-boundary point k = (0, 1, 0.5)", "distance_to_the_next_valence_band_of_its_spin_eV": 0.47, "distance_to_the_valence_top_of_the_other_spin_eV": 0.38}, "structure": {"cell": {"a": 14.623, "c": 9.899}, "sites": [["Y", "3a", 0, 0, 0], ["Y", "18f", 0.0453, 0.167, 0.3427], ["Pt", "3b", 0, 0, 0.5], ["Br", "18f", 0.021, 0.5872, 0.1609], ["Br", "18f", 0.0507, 0.1843, 0.8443]], "relaxed_in": "r²SCAN+rVV10", "starting_structure": "a guess, made by putting other elements into a known structure and scaling its cell"}, "ground_state": {"method": "r²SCAN+rVV10", "program": "dft", "energy_above_hull_meV_per_atom": 14, "magnetic_order": "ferromagnetic", "kind_of_order_is_decided_in_this_method": false}, "notes_on_the_results": {"notes": ["The gap of these bands, 0.19 eV, is well under HSE06's, 0.52, so their edges may be other states than the real ones, or have other shapes.", "The remaining notes are on the crystal's structure and ground state.", "The magnetic order is undecided, since the lowest states are too close to rank with confidence.", "In r²SCAN+rVV10, a gap as narrow as this crystal's is often half the real one, or less."]}, "run_times": {"this_property": ["r²SCAN+rVV10 single point with band energies, 6 runs (20 atoms, 4×4×4 k-mesh, spin-polarised): from 25 s (bands at 23 k-points) to 2.6 min (bands at 320 k-points) on 16 vCPUs (Intel Xeon), summing to 8.9 min.", "BoltzTraP2, band interpolation and Boltzmann transport (20 atoms, 11 bands, 561 irreducible k-points): 12 s on 4 vCPUs (AMD EPYC).", "Together these used 2.4 vCPU-hours."]}}